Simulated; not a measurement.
{"reaction": "Si(CH3)3(N(CH3)2) + cyclo[CH2SiH2CH2SiH2] → Si(CH3)3(CH2SiH2CH2SiH2N(CH3)2)", "site": "cyclo[CH2SiH2CH2SiH2] stands for a carbosilane ring of two Si. The surface is a low-k SiOCH.", "what": "Exchange, which opens the ring. It breaks Si–N and Si–C, and makes Si–C and Si–N.", "about": "In area-selective deposition, unwanted growth often starts at a few sites or flaws of the surface that should stay bare. This is one first reaction at such a site, of a precursor, a fragment of one, an inhibitor, a co-reactant or a by-product. The second reactant is a small molecule that stands for one site of a surface, and its other groups only cap the bonds that would go on into the solid. It's free in the gas, so it lacks the solid's stiffness, crowding and neighbouring sites, and a cap that bends round and binds can set a value or a trend. Each molecule is taken as a monomer, though some dimerise, as many of Al's do. The entropies and rates are those of two free molecules, so they don't give a chance of sticking to a surface. The reaction was listed by rule, so the same pair may react faster in another way, and its molecules may never have been made. A complex may be held by a cap, and needn't be the lowest. Formulas show which atoms were joined at the start, and no multiple bonds.", "method": {"program": "PySCF 2.15.1, in Gaussian basis sets with density fitting. Elements beyond Kr have scalar-relativistic core potentials, and lighter ones no relativity.", "search": "The learned potential OrbMol-v2 searched each molecule's shapes, conformers and spins. It sought the path from random guesses with the bonds half made, and by drawing the free molecules together, and followed each saddle down on both sides. Isomers of one complex are taken to interconvert freely.", "structures": "The lowest few forms of each molecule and the lowest path's saddles were relaxed in ωB97X-D3(BJ), in def2-TZVP with def2-SVP on C and H. So were that path's intermediates, and the reactants' complex and the deepest one where the potential binds them by over 34 kJ/mol, in one whole spin. That functional also gave the harmonic vibrations (by finite differences), the dipoles, the Mayer bond orders and the Hirshfeld charges, whose free atoms are spherical, spin-restricted Hartree–Fock ones.", "energies": "Single points on those structures in def2-TZVPD, with no counterpoise correction. ωB97M-V is the main method, and each molecule has the spin that is lowest in it. Open shells are unrestricted, and so is a singlet saddle, pair's complex or molecule with a partly filled d shell, where ωB97X-D3(BJ) finds that lower. Those states were tested for stability only in that functional, from which the others start. The d⁰ molecules of Cr, Ru and Os were tested too, unless a doubt says otherwise, but are taken as open shells only where all four functionals prefer that by 8 kJ/mol or more, since exact exchange favours it. Other singlet molecules are restricted and untested. r²SCAN has no exact exchange, and usually puts barriers too low. Spin–orbit coupling is left out, but for the levels of free O, OH and halogen atoms, which are from separate first-order PBE0 runs in our DFT code.", "thermal_terms": "Ideal gases at 1 bar, of rigid rotors with unscaled harmonic vibrations, each in one conformer. The entropy of modes under about 100 cm⁻¹ is damped by Grimme's formula. All the methods share these terms.", "rates": "Transition-state theory from the free reactants over each saddle, with Eckart's tunnelling. That is in series with their meeting, as hard spheres 5 Å across, and with the products' parting, by detailed balance with such a meeting (or for a single product, with its falling apart at kT/h). They're forward rates, in the limit of high pressure, with any complex in a steady state. An error of 10 kJ/mol changes one eightfold at 300 °C. The shared entropies' error can be tenfold too, and isn't in the spread."}, "known_errors": ["Against measurements on small molecules, ωB97M-V missed three of our five marks. Its reaction enthalpies are off by 7 kJ/mol on average (8%) in 27 cases with no transition metal, which passed, and by 20 (24%) in 14 with one, which missed. Its 16 rates of abstraction are off threefold on average, which passed. Its 12 other rates are off twentyfold, and their changes between like cases by 106%, which missed. The worst are its only two of transition metals: Ti(NMe2)4 with NH3 is ten million times too slow, for no known reason, and Fe(CO)4 with H2, which changes spin, 20,000 times too fast. Its 20 activation energies are off by 7 kJ/mol (42%), which missed. In that order CCSD(T), which lacks that Ti case, is off by 6%, 16%, elevenfold, eightfold and 21%. Four more cases have no calculated rate. Nearly all the rates are of silanes and germanes, and none is of Mo, W, Ru, Rh or Ir, nor of an exchange between centres, a silylation, an addition to an oxo or a transfer of O.", "In 47 random cases with a rate, most of them small, a separate search from other random starts gave one over ten times higher in 1 (2%), by 300,000 times, and over ten times lower in 2.", "DFT refines only the potential's lowest saddle for a stage, unless that fails. ", "No site's model was checked against a measurement on a surface. So a small difference between two sites may be chance."], "molecules": {"Si(CH3)3(N(CH3)2)": {"spin": "singlet", "reacting_bonds": ["Si–N 1.74 Å, order 1.07"], "charges_e": ["Si +0.41"], "dipole_D": 0.31, "symmetry_number": 1}, "cyclo[CH2SiH2CH2SiH2]": {"spin": "singlet", "reacting_bonds": ["Si–C 1.89 Å, order 1.03"], "charges_e": ["Si +0.34"], "dipole_D": 0.4, "symmetry_number": 2}, "Si(CH3)3(CH2SiH2CH2SiH2N(CH3)2)": {"spin": "singlet", "reacting_bonds": ["Si–C 1.87 Å, order 1.04", "Si–N 1.73 Å, order 1.06"], "charges_e": ["Si +0.39", "Si +0.35"], "dipole_D": 0.69, "symmetry_number": 1}}, "the_parted_bond_in_the_product": "Si–N 4.54 Å, order 0.00", "reaction_enthalpy_at_298_K_kJ_mol": {"ωB97M-V": -93.9, "PW6B95-D3(BJ)": -89.7, "PBE0-D3(BJ)": -94.0, "r²SCAN-D4": -91.4, "range": "4.3 kJ/mol, 5% of their mean size", "signs": "agree"}, "of_which_zero_point_kJ_mol": 8.1, "reaction_entropy_at_298_K_J_mol_K": -166.9, "ωB97M-V_reaction_free_energy_at_1_bar_kJ_mol": {"100 °C": -30.8, "200 °C": -13.0, "300 °C": 4.9, "400 °C": 22.8}, "paths": [{"whole_spin": "singlet", "tries": 128, "path": "The lowest found. A lower one may exist.", "stages": [{"saddle_between": "the reactants' complex and the product, by descents on the potential, whose saddle is like this one", "imaginary_mode_cm-1": "179i", "enthalpy_over_the_free_reactants_at_298_K_kJ_mol": {"ωB97M-V": 129.7, "PW6B95-D3(BJ)": 128.2, "PBE0-D3(BJ)": 131.6, "r²SCAN-D4": 136.6, "range": "8.4 kJ/mol, 6% of their mean size", "signs": "agree"}, "of_which_zero_point_kJ_mol": 13.9, "entropy_at_298_K_J_mol_K": -221.8, "parting": ["Si–N 1.89 Å, order 0.69", "Si–C 2.50 Å, order 0.37"], "forming": ["Si–C 2.59 Å, order 0.35", "Si–N 1.87 Å, order 0.73"], "charge_on_the_first_reactants_atoms_e": 0.26, "structure_Å": "C 0.00 0.00 0.00; H -0.80 -0.37 0.66; H 0.87 0.28 0.62; H -0.35 0.88 -0.55; N 0.40 -1.08 -0.94; C -0.75 -1.39 -1.84; H -1.61 -1.70 -1.24; H -1.01 -0.50 -2.43; H -0.47 -2.20 -2.52; Si 1.88 -0.57 -1.99; C 1.47 1.28 -2.23; H 0.48 1.48 -2.67; H 1.57 1.90 -1.32; H 2.21 1.66 -2.95; C 3.48 -0.44 -1.02; H 4.30 -0.93 -1.56; H 3.40 -0.96 -0.05; H 3.75 0.61 -0.84; C 1.78 -1.08 -3.80; H 1.14 -0.38 -4.36; H 2.80 -0.99 -4.22; H 1.45 -2.11 -3.99; C 0.29 -4.34 -0.62; H 0.62 -5.06 0.14; H -0.80 -4.44 -0.72; Si 0.78 -2.65 0.01; H 1.98 -2.46 0.85; H -0.32 -2.37 1.02; C 2.48 -3.08 -1.76; H 3.12 -3.41 -0.93; H 3.16 -2.78 -2.57; Si 1.33 -4.44 -2.18; H 0.47 -4.12 -3.36; H 1.84 -5.82 -2.42"}]}], "rates": {"°C": [100, 200, 300, 400], "log10_rate_constant_cm3_per_molecule_and_s": {"ωB97M-V": [-36.1, -32.0, -29.4, -27.4], "PW6B95-D3(BJ)": [-35.9, -31.9, -29.2, -27.3], "PBE0-D3(BJ)": [-36.4, -32.3, -29.5, -27.6], "r²SCAN-D4": [-37.1, -32.8, -30.0, -28.0], "range": [1.2, 0.9, 0.8, 0.7]}, "ωB97M-V_log10_chance_per_collision": [-26.6, -22.6, -19.9, -18.1], "ωB97M-V_limited_at_300_°C_by": "a saddle", "ωB97M-V_tunnelling_factor_at_the_highest_saddle": [1.0, 1.0, 1.0, 1.0]}, "run_times": ["search over shapes, conformers and spins, with the learned potential OrbMol-v2, 2 runs (12 to 22 atoms): 24 to 74 s each on 4 vCPUs (AMD EPYC).", "ωB97X-D3(BJ) relaxations and vibrations, and single points in four functionals, in PySCF (22 atoms): 660 s on 8 vCPUs (AMD EPYC).", "ωB97X-D3(BJ) relaxations and vibrations, and single points in four functionals, in PySCF (12 atoms): 348 s on 4 vCPUs (AMD EPYC).", "search over shapes, conformers and spins, with the learned potential OrbMol-v2 (34 atoms): 213 s on 16 vCPUs (AMD EPYC).", "ωB97X-D3(BJ) relaxations and vibrations, and single points in four functionals, in PySCF (34 atoms): 5,735 s on 16 vCPUs (Intel Xeon).", "search for a reaction's path, with the learned potential OrbMol-v2, 2 runs (34 atoms): 1,363 to 1,914 s each on 16 vCPUs (AMD EPYC).", "ωB97X-D3(BJ) saddle search and vibrations, and single points in four functionals, in PySCF (34 atoms): 4,000 s on 16 vCPUs (AMD EPYC)."]}